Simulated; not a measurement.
{"formula": "Ag2AtF·H2O", "space_group": "P2_1", "property": "band gap", "method": {"name": "HSE06, without phonons or spin–orbit coupling, but for the values that name the coupling", "program": "dft", "known_error": "We have no test against measurement on compounds of Po or At, and in our tests on 56 of Tl, Pb or Bi, HSE06 without spin–orbit coupling missed the measured gap by 0.5 eV on average, and was usually too wide."}, "notes": ["The change that spin–orbit coupling makes to the gap is from HSE06 made self-consistent with it.", "In our tests on 16 gaps under 4 eV, HSE06 with the coupling was 0.2 eV narrower than measured on average, and it can be 1 eV narrower in an ionic crystal.", "The remaining notes are on the crystal's structure and ground state.", "Nearly all the compounds of At from which the hull is built are copies of like elements' compounds, so a missing competing phase is likelier than usual.", "Spin–orbit coupling, left out unless a result names it, is strong in At. In our r²SCAN tests it raised four astatides' formation energies by 0.2 eV per At atom, lowered KAtF₄'s by as much, and narrowed the astatides' gaps by up to 0.9 eV.", "The ground state's two gaps alone don't show whether spin–orbit coupling has inverted the bands."], "caution": "The crystal's structure or ground state is in some doubt; see the notes after the results.", "structure": {"cell": {"a": 4.716, "b": 7.906, "c": 6.086, "beta": 96.77}, "sites": [["Ag", "2a", -0.0144, 0, 0.2108], ["Ag", "2a", 0.0708, 0.1328, 0.7944], ["O", "2a", 0.2494, 0.4807, 0.4775], ["H", "2a", 0.2886, 0.3582, 0.4612], ["H", "2a", 0.434, 0.5436, 0.4974], ["At", "2a", 0.3529, 0.8044, -0.0304], ["F", "2a", 0.2969, 0.1575, 0.4748]], "relaxed_in": "r²SCAN+rVV10", "starting_structure": "a guess, made by putting other elements into another crystal's structure, with its cell estimated from like compounds, by learned potentials and a fit to DFT's volumes"}, "values": {"band_gap_eV": 1.49, "gap_type": "direct", "valence_top_at": "Γ", "conduction_bottom_at": "Γ", "least_direct_gap_eV": 1.49, "band_gap_with_spin_orbit_eV": 1.0, "least_direct_gap_with_spin_orbit_eV": 1.0}, "ground_state": {"method": "r²SCAN+rVV10", "program": "dft", "energy_above_hull_meV_per_atom": 0, "band_gap_eV": 0.91, "band_gap_with_spin_orbit_eV": 0.55, "magnetic_order": "none"}, "notes_on_the_results": {"notes": ["The remaining notes are on the crystal's structure and ground state.", "The crystal's relaxation moved far from the starting structure.", "The crystal's strongest bonds, judged by their lengths, formed layers before its relaxation, and now form a three-dimensional network."]}, "run_times": {"this_property": ["HSE06 single point with band energies, 3 runs (14 atoms): from 19 s (45 k-points, bands at 5 k-points) to 33 s (24 k-points, bands at 3 k-points) on 16 vCPUs, summing to 81 s.", "HSE06+SOC single point with band energies (14 atoms, 45 k-points, bands at 1 k-point): 4.5 min on 32 vCPUs (Intel Xeon).", "Together these used 2.8 vCPU-hours."]}}